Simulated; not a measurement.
{"series": "On the (111) face of a bixbyite oxide, Al(C₂H₅)₃ converts the oxide: a metal atom leaves with C₂H₅ ligands, and the rest of the reagent stays", "what_changes": "the compound", "about": "These values are gathered from the members' own records, and the series may have further members that aren't given here. A pair of members is compared in the methods that have both. The methods disagree on it if two put it in opposite orders, each by more than any stated margin, and it's otherwise too close to tell if one is within that margin. Signs are counted likewise. A percentage is null where the mean size is within the margin. Agreement between methods doesn't show that they're right.", "quantities": [{"quantity": "the energy of the conversion, in eV", "methods_and_checks": ["A model of a step in thermal atomic layer etching. Materials and reagents are varied systematically, so this pair needn't be a known or workable etch. Each value is the energy of its equation's right side less the left, so a large positive one is a very unfavourable step. What isn't in square brackets is a gas. Each gas is the one written molecule, though some would condense or form dimers, as those of Al and Ga do strongly. A conversion counts from the free reagent and the bare surface, so it includes the binding of all that stays. The merely adsorbed reagent may lie far lower, so a negative value doesn't show that the oxide is etched. Plane-wave PAW DFT, with no zero-point terms. Learned potentials proposed the structures, r²SCAN+rVV10 converged them, and any other method is a single point on those. RPBE has no dispersion term, so can put a state that dispersion binds, as it does a large adsorbed molecule, far too high. This sort of step hasn't been checked against measurements on surfaces. With two or more ligands on the atom, one search alone can miss a far lower form. "], "members": [{"member": "In₂O₃", "note": "[surface] + Al(C₂H₅)₃ → [converted surface] + In(C₂H₅)₃.", "r²SCAN+rVV10": -1.56, "HSE06-D3(BJ)": -1.6, "rev-vdW-DF2": -1.78, "RPBE": -1.84, "ωB97M-V": -1.65}, {"member": "Y₂O₃", "note": "[surface] + Al(C₂H₅)₃ → [converted surface] + Y(C₂H₅)₃.", "r²SCAN+rVV10": 3.05, "HSE06-D3(BJ)": 3.33, "rev-vdW-DF2": 3.11, "RPBE": 3.01, "ωB97M-V": 3.27}], "agreement": {"margin": 0.03, "all methods but RPBE": {"on_each_member's_sign": {"agree": 2, "disagree": 0}, "on_each_pair's_order": {"agree": 1, "disagree": 0}}, "all methods": {"on_each_member's_sign": {"agree": 2, "disagree": 0}, "on_each_pair's_order": {"agree": 1, "disagree": 0}}, "HSE06-D3(BJ) against r²SCAN+rVV10": {"on_each_member's_sign": {"agree": 2, "disagree": 0}, "on_each_pair's_order": {"agree": 1, "disagree": 0}, "mean_difference": 0.12, "mean_absolute_difference_as_percent_of_the_mean_size": 6.9, "mean_absolute_difference_in_changes_between_members_as_percent_of_their_mean_size": 6.9}, "rev-vdW-DF2 against r²SCAN+rVV10": {"on_each_member's_sign": {"agree": 2, "disagree": 0}, "on_each_pair's_order": {"agree": 1, "disagree": 0}, "mean_difference": -0.08, "mean_absolute_difference_as_percent_of_the_mean_size": 6.1, "mean_absolute_difference_in_changes_between_members_as_percent_of_their_mean_size": 6.1}, "ωB97M-V against r²SCAN+rVV10": {"on_each_member's_sign": {"agree": 2, "disagree": 0}, "on_each_pair's_order": {"agree": 1, "disagree": 0}, "mean_difference": 0.065, "mean_absolute_difference_as_percent_of_the_mean_size": 6.7, "mean_absolute_difference_in_changes_between_members_as_percent_of_their_mean_size": 6.7}, "RPBE against r²SCAN+rVV10": {"on_each_member's_sign": {"agree": 2, "disagree": 0}, "on_each_pair's_order": {"agree": 1, "disagree": 0}, "mean_difference": -0.16, "mean_absolute_difference_as_percent_of_the_mean_size": 6.9, "mean_absolute_difference_in_changes_between_members_as_percent_of_their_mean_size": 5.2}}}]}